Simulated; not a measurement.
{"formula": "Cu2CdSnS4", "space_group": "Pmn2_1", "property": "effective masses", "method": {"name": "r²SCAN without spin–orbit coupling or phonons, as the bare bands' conductivity masses, averaged over each edge's carriers at 300 K", "program": "The DFT code and BoltzTraP2 26.3.1"}, "notes": ["A carrier's mass is the harmonic mean over directions.", "The distance to the next band is the least at one k-point, among the states within 0.1 eV of the edge.", "A density-of-states mass gives the effective density of states at 300 K, and can lie under the conductivity mass where a band isn't parabolic.", "The remaining notes are on the crystal's structure and ground state.", "r²SCAN puts Cu's and Ag's filled d levels too high, so such a compound's gap is typically 0.6 to 1.1 eV too narrow, and can close."], "caution": "Some of these results are doubtful; see the notes after them.", "values": {"electron_mass_mₑ": 0.11, "electron_masses_by_direction_mₑ": {"along c": 0.099, "along b": 0.11, "along a": 0.13}, "electron_density_of_states_mass_mₑ": 0.096, "effective_density_of_conduction_states_at_300_K_per_cm3": 7.4e+17, "conduction_bottom_at": "Γ", "distance_to_the_next_conduction_band_eV": 0.69, "hole_mass_mₑ": 1.3, "hole_masses_by_direction_mₑ": {"along a": 0.95, "along b": 1.4, "along c": 1.8}, "hole_density_of_states_mass_mₑ": 1.8, "effective_density_of_valence_states_at_300_K_per_cm3": 6e+19, "valence_top_at": "Γ", "distance_to_the_next_valence_band_eV": 0.0}, "structure": {"cell": {"a": 7.853, "b": 6.719, "c": 6.43}, "sites": [["Cu", "4b", 0.2504, 0.1677, 0], ["Cd", "2a", 0, 0.3335, 0.5015], ["Sn", "2a", 0, 0.6737, 0.9994], ["S", "2a", 0, 0.3235, 0.8981], ["S", "2a", 0, 0.6951, 0.3787], ["S", "4b", 0.257, 0.1477, 0.3573]], "relaxed_in": "r²SCAN", "starting_structure": "a guess, made by putting other elements into a known structure and scaling its cell"}, "ground_state": {"method": "r²SCAN", "program": "dft", "energy_above_hull_meV_per_atom": 9, "magnetic_order": "none"}, "notes_on_the_results": {"notes": ["The gap of these bands, 0.33 eV, is well under HSE06's with spin–orbit coupling, 1.13, so a light band's mass is probably too light."], "on_the_method": {"known_error": "These bands' gap is far from HSE06's, which our tests don't cover, and a light band's mass can then be off by a factor of two or more."}}, "run_times": {"this_property": ["r²SCAN single point with band energies, 6 runs (16 atoms, 72 k-points): from 14 s (bands at 39 k-points) to 47 s (bands at 320 k-points) on 16 vCPUs (AMD EPYC), summing to 3.2 min.", "r²SCAN single point with band energies (16 atoms, 72 k-points, bands at 1 k-point): 27 s on 4 vCPUs (AMD EPYC).", "BoltzTraP2, band interpolation and Boltzmann transport (16 atoms, 5 bands, 472 irreducible k-points): 10 s on 4 vCPUs (Intel Xeon).", "Together these used 54 vCPU-minutes."]}}